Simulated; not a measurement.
{"formula": "CuGa5Te8", "space_group": "C2", "property": "Pockels effect", "method": {"name": "r²SCAN perturbation theory for χ⁽²⁾, the Raman tensors and the Born charges, and r²SCAN+rVV10 finite displacements for the vibrations at Γ, in a clamped cell at 0 K and at low optical frequency", "program": "The DFT code, with our own scripts for combining those by Veithen, Gonze and Ghosez's formula", "known_error": "The error of these figures isn't known, since our tests against measurement counted no such run."}, "notes": ["Copper's filled 3d levels lie too high in r²SCAN, which often makes the gap far too narrow, so the electrons' response may be several times too large.", "If spin–orbit coupling, which this response leaves out, makes the real gap narrower than r²SCAN's is without it, the electrons' response is probably larger, and if it closes or inverts the gap these values don't hold.", "The remaining notes are on the crystal's structure and ground state.", "The ground state's two gaps alone don't show whether spin–orbit coupling has inverted the bands.", "r²SCAN+rVV10 puts Cu's and Ag's filled d levels too high, so such a compound's gap is typically 0.6 to 1.1 eV too narrow, and can close.", "With spin–orbit coupling a gap in r²SCAN+rVV10 is usually too narrow, unless the bands are inverted, so it needn't be nearer the real one than the gap without."], "caution": "Some of these results are doubtful; see the notes after them.", "values": {"largest_r_pm_per_V": null, "largest_n3r_pm_per_V": null, "largest_n3r_over_the_permittivity_along_the_field_pm_per_V": null}, "structure": {"cell": {"a": 8.399, "b": 11.806, "c": 8.395, "beta": 89.92}, "sites": [["Cu", "2a", 0, 0, 0], ["Ga", "2a", 0, 0.4889, 0], ["Ga", "2b", 0, 0.0103, 0.5], ["Ga", "2b", 0, 0.4992, 0.5], ["Ga", "4c", 0.2368, 0.2496, 0.7531], ["Te", "4c", 0.0123, 0.6337, 0.7523], ["Te", "4c", 0.0224, 0.1303, 0.2427], ["Te", "4c", 0.2417, 0.8684, 0.9858], ["Te", "4c", 0.2468, 0.8667, 0.5192]], "relaxed_in": "r²SCAN+rVV10", "starting_structure": "a guess, made by putting other elements into another crystal's structure, and relaxing or resizing it with learned potentials"}, "ground_state": {"method": "r²SCAN+rVV10", "program": "dft", "energy_above_hull_meV_per_atom": 0, "magnetic_order": "none"}, "notes_on_the_results": {"notes": ["This run failed a check, so its figures are only in these notes, as calculated, and aren't given as values. In r²SCAN+rVV10 the least direct gap is only 0.39 eV, under our limit of 0.7 eV, below which a response of third order depends strongly on the gap, and may not be converged.", "The electrons' response keeps r²SCAN's own gap, which is about 0.4 eV on its k-mesh, though a mesh can miss the band edges. The cell is clamped, as above its acoustic resonances, so the part that a piezoelectric strain adds is left out.", "r in pm/V, with its electrons' and its ions' parts in brackets, and x, y and z along a, b and c: r₆₁ = +6.94 (+7.07, −0.13), r₁₂ = +6.56 (+6.93, −0.37), r₃₂ = −5.60 (−5.54, −0.06), r₄₃ = −5.47 (−5.46, −0.01), r₂₂ = +1.58 (+1.44, +0.14), r₆₃ = +0.54 (+0.38, +0.16), and the other independent entries are smaller.", "The largest coefficient for any polarisation of the light and direction of the field is 8.22 pm/V, for light polarised at θ = 88° from z and φ = 38° from x, and a field at θ = 88° from z and φ = 35° from x. The clamped permittivity along that field is 13.2.", "Of that coefficient, taken as positive, the electrons give +8.41 pm/V and the ions −0.19.", "The electrons' refractive index n at low frequency is 3.219 for light polarised along c; 3.242 along b; 3.274 along a (x lies along a, and z is normal to a and b). A field E changes the refractive index n by −n³rE/2.", "The product n³r reaches 285 pm/V, for about the same light and field as r.", "The ratio of n³r to the clamped permittivity along the field reaches 21.5 pm/V, for about the same light and field as r.", "The remaining notes are on the crystal's structure and ground state.", "An estimate puts this formula's other structure higher. It rests on a stored DFT result in the DFT code's r²SCAN, shifted by a fit to the scale of the DFT code's r²SCAN+rVV10. Only the shift depends on a structure that a learned potential relaxed."]}, "run_times": {"this_property": ["r²SCAN DFPT Raman tensors and χ⁽²⁾ with their ground state (14 atoms, 48 k-points, 7×7×7 k-mesh for the density and further k-points of its own for the field's response): 53 min on 16 vCPUs (Intel Xeon).", "r²SCAN+rVV10 finite-difference Γ-point phonons with their ground state (14 atoms, 5×5×5 k-mesh): 17 min on 16 vCPUs (Intel Xeon).", "r²SCAN DFPT permittivity and Born charges with their ground state (14 atoms, 5×5×5 k-mesh, further k-points of its own for the field's response): 10 min on 16 vCPUs (Intel Xeon).", "Together these used 22 vCPU-hours."]}}